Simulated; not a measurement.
{"property": "ideal shear strength", "host": "C", "host_structure": "diamond-cubic", "load": "shear on (1 1 1) along [1 1 -2]", "hydrostatic_pressure_GPa": 4, "series": ["The ideal strength of diamond-cubic C in shear on (1 1 1) along [1 1 -2], by pressure"], "definition": "The crystal's (1 1 1) planes, whose normal is z, are sheared evenly towards [1 1 -2], which is x, with its atoms and the other five stresses relaxed. The pressure, which is negative in tension, is applied first and kept. Strains are from that state, and stresses are beyond it. The ideal strength is the first peak of the true stress against the engineering strain, along a path that keeps the cell's periodicity and the symmetry that the load leaves. It is an upper bound for a crystal with no defects, and real ones usually fail far below it.", "method": "r²SCAN, PBEsol and RPBE each relaxed the crystal and followed its own path, in VASP 6.6.1 (a patched build), in a cell of 2 atoms with 21,952 k-points and Gaussian smearing of 0.1 eV. All values are from plane waves to 600 eV and the PAW dataset C_GW_new. Stresses were corrected for the basis's Pulay stress. An optimiser of ours relaxed whatever the load's symmetry leaves free, until what was left should change the stress by about 1% or 0.02 GPa, though a point, even the peak, can be some 6% high where the crystal is about to give way. The highest point was then nudged, within that symmetry, and relaxed again more tightly. A fall of under 2% or 0.03 GPa isn't counted as a peak. The peak is the highest calculated point, so its strain can be off by half a step, and its stress can be about 2% low. HSE06 is a single point at r²SCAN's peak, on 512 k-points. Its stress is the slope of its energy along that path, with r²SCAN's change to the finer mesh added, so it only estimates its own peak. The runs had no spin, and at the highest stress a start from parallel moments found no lower state. r²SCAN's path was tested near its highest stress, and further back if it was unstable there. The test took the phonons by finite displacements (Phonopy), at the 16 wavevectors of a supercell of 32 atoms with 216 k-points, and long waves in every direction from the elastic constants under that stress. It misses instabilities at other wavevectors, and any that has healed by that strain. Wavevectors are in the conventional cell's reciprocal vectors. Gaps are those on the k-mesh. There is no spin–orbit coupling, zero-point motion or temperature.", "known_errors": "Values of this sort haven't been checked against measurements. In a sample of cases, a finer k-mesh with less smearing moved most peaks by under 1%, but several metals' by up to 7%. Where a curve pauses, the mesh can also decide whether that pause counts as the first peak, and so change the value severalfold. Single points in a second code, our DFT code, on the same structures gave most peak stresses within 2%, and all over 1 GPa within 6%. Where PBEsol's peak was estimated in the same way as HSE06's, as a test, it missed that functional's own by 1% at the median, but by over 10% in a few cases.", "peak_stress_GPa": {"r2SCAN": 98.7, "PBEsol": 93.5, "RPBE": 90.7, "HSE06": 105.5}, "agreement": "The methods span 14.8 GPa, or 15% of their mean size.", "strain_at_the_peak_percent": {"r2SCAN": 31.5, "PBEsol": 31.5, "RPBE": 31.5}, "how_the_path_ends": {"r2SCAN, PBEsol and RPBE": "The stress passes through a smooth peak."}, "earlier_instability": "In r²SCAN no tested phonon or long wave is clearly unstable at a strain of 28.0%, where the stress is 98% of its highest.", "unstrained_crystal": {"space_group": "Fd-3m (227)", "conventional_cell_to_which_the_indices_refer": {"r2SCAN": {"a_ang": 3.548}, "PBEsol": {"a_ang": 3.544}, "RPBE": {"a_ang": 3.577}}, "structure_r2SCAN": {"cell_ang": [[-0.724, 1.254, 2.049], [-0.724, -1.254, 2.049], [1.449, 0.0, 2.049]], "atoms_ang": ["C 0.000 0.000 0.000", "C 0.000 0.000 1.536"]}}, "path_r2SCAN": {"columns": ["strain_percent", "stress_GPa", "enthalpy_meV_per_atom", "volume_change_percent", "strain_along_z_percent", "the_C–C_bond_that_stretches_most_ang", "gap_eV"], "rows": ["0.0 | 0.0 | 0.0 | 0.0 | 0.0 | 1.536 | 4.38", "1.4 | 7.35 | 1.8 | 0.0 | 0.0 | 1.542 | 4.09", "3.5 | 18.0 | 11.1 | 0.0 | 0.1 | 1.55 | 3.65", "7.0 | 34.7 | 43.6 | 0.1 | 0.2 | 1.564 | 2.88", "10.5 | 49.9 | 95.7 | 0.3 | 0.4 | 1.578 | 2.09", "14.0 | 63.4 | 165.5 | 0.5 | 0.7 | 1.592 | 1.27", "17.5 | 75.1 | 250.9 | 0.7 | 1.1 | 1.606 | 0.46", "21.0 | 84.6 | 349.5 | 1.0 | 1.5 | 1.621 | 0.0", "24.5 | 91.5 | 458.3 | 1.3 | 2.0 | 1.637 | 0.0", "28.0 | 96.3 | 574.3 | 1.5 | 2.4 | 1.651 | 0.0", "31.5 | 98.7 | 692.5 | 2.0 | 2.8 | 1.68 | 0.0", "33.2 | 97.5 | 748.1 | 2.3 | 3.0 | 1.713 | 0.0"]}, "tests_of_stability_r2SCAN": {"columns": ["strain_percent", "lowest_phonon", "stiffness_of_the_softest_long_wave_GPa"], "rows": ["28.0 | 16.24 THz at q = (0, 0.5, -0.5) | 105.2"]}, "path_PBEsol_strain_percent_and_stress_GPa": "0.0 0.0; 1.4 6.95; 3.5 17.0; 7.0 32.8; 10.5 47.2; 14.0 60.0; 17.5 71.2; 21.0 79.9; 24.5 86.1; 28.0 90.6; 31.5 93.5; 35.0 90.3", "path_RPBE_strain_percent_and_stress_GPa": "0.0 0.0; 1.4 6.77; 3.5 16.6; 7.0 32.0; 10.5 46.0; 14.0 58.4; 17.5 69.2; 21.0 78.0; 24.5 84.2; 28.0 88.5; 31.5 90.7; 33.2 89.5", "at_the_highest_stress_r2SCAN": {"space_group": "C2/m (12)", "stresses_xx_yy_zz_yz_xz_xy_GPa_tension_positive": [0.25, 0.06, 0.0, 0.0, 98.7, 0.0], "bonds_in_the_cell_with_their_lengths_unstrained_and_here_ang": ["1 C–C: 1.54 to 1.68", "1 C–C: 1.54 to 1.63", "2 C–C: 1.54 to 1.49"], "structure": {"cell_ang": [[-0.065, 1.269, 2.107], [-0.065, -1.269, 2.107], [2.065, 0.0, 2.107]], "atoms_ang": ["C 0.002 0.000 0.013", "C 0.482 0.000 1.567"]}}, "gaps_there_on_HSE06's_mesh_eV": {"HSE06": 0.0, "r2SCAN": 0.0}, "run_times": ["r²SCAN relaxation of the crystal, in VASP, 2 runs (2 atoms): 27 to 60 s each on 16 vCPUs (AMD EPYC).", "r²SCAN relaxations along the path, in VASP, 3 runs (2 atoms): 1,269 to 1,394 s each on 16 vCPUs (AMD EPYC).", "r²SCAN single point at the peak, and a trial of moments, in VASP (2 atoms): 528 s on 16 vCPUs (AMD EPYC).", "HSE06 single point at the peak, in VASP (2 atoms): 188 s on 32 vCPUs (AMD EPYC).", "r²SCAN single point at the peak, in VASP (2 atoms): 19 s on 16 vCPUs (AMD EPYC).", "r²SCAN phonons and stiffness of the unstrained crystal, in VASP (32 atoms): 606 s on 32 vCPUs (AMD EPYC).", "r²SCAN phonons and stiffness of the strained crystal, in VASP (32 atoms): 1,598 s on 32 vCPUs (AMD EPYC).", "PBEsol relaxation of the crystal, in VASP (2 atoms): 17 s on 16 vCPUs (AMD EPYC).", "PBEsol relaxations along the path, in VASP, 4 runs (2 atoms): 249 to 1,314 s each on 16 vCPUs (AMD EPYC, Intel Xeon).", "RPBE relaxation of the crystal, in VASP (2 atoms): 19 s on 16 vCPUs (AMD EPYC).", "RPBE relaxations along the path, in VASP, 2 runs (2 atoms): 222 to 1,293 s each on 16 vCPUs (AMD EPYC)."]}